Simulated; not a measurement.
{"what": "One O atom of 25 eV hits bare W(110), along the normal, as an ion from a plasma would", "aimed_at": "a point 0.1 Å from the highest W atom", "series": "Other records change one of the energy, the projectile, the angle, the aim and the surface.", "method": "Born–Oppenheimer dynamics on r²SCAN forces from plane-wave PAW DFT in VASP, at a cutoff of 400 eV, with the PAW files W_sv_GW and O_GW_new, the Γ point, Gaussian smearing of 0.2 eV and no dipole correction. Our script moved the atoms by velocity Verlet, with a varying time step. The slab was relaxed in r²SCAN, to forces of 0.03 eV/Å, and starts at rest, with no thermal or zero-point motion. The O arrives as a neutral atom with 25 eV far from the surface, and stands for an ion that has been neutralised on its way in. It starts 1.0 Å beyond a bond's length, without spin, which the metal would soon quench, and at the speed that gives the total energy of the spin-polarised atom far away. The atoms at the slab's back are on weak springs, with friction and a mass of at least 16 daltons, so that they take up the shock as a deep solid would. Atoms over 5.4 Å to the side of the first contact have a weaker friction, which takes up what would have spread sideways, unless the projectile has touched them or they're off their sites. Spin-polarised states are tried as atoms come loose, but only for H and for those with two or more unpaired electrons when free, and not always for fast ones, which can be taken out from 1 Å beyond a bond's length. If a trial's state is lower, and the atom or group that gains the moment is loose, that gets the difference back as motion, having been pulled back by too high a state. Otherwise the difference is lost. Whatever comes clear of the slab is taken out of the cell, and its energy is corrected for the rest of its way by calculating it and the slab apart. The run ends 60 fs after the last atom had 1 eV or was on its way out, or at a limit of time or steps. It goes on for up to 510 fs after the hardest collision while a halogen, or a projectile heavier than He, is driven in and most of the energy is potential, since it may then rebound. If a bond has changed, an atom other than H is over 2 Å from its place, or the slab has gained or lost an atom, it's then relaxed with its back held, which is a sudden quench.", "surface": "The slab was cut from the bulk crystal, with 5 atomic layers. The lowest 2 are held at the bulk's places. For this impact it was repeated sideways, to 2.17 times the area. The cell is W₁₃₀, over 184 Å², and 8.9 Å thick. Here only 26 atoms count as its back, and the rest are free.", "known_errors": "This is one trajectory, and no yield or mean. The first collision changes smoothly with the aim and the energy, but what leaves and what damage stays can change wholly with a shift of a few tenths of an Å, as a real surface's vibrations would bring. The surface is undamaged, where one under a plasma is soon disordered. The electrons stay in their ground state, so an ion's neutralisation energy and any heating of the electrons are left out. The usual cells' sizes and frictions were tested with the learned potential NEP89 and a ZBL repulsion, on 780 impacts of Ar at 25 to 75 eV on 13 surfaces, against cells of about 800 to 1,500 atoms, which for the amorphous ones were wider but no deeper. The projectile's fate was the same in 97%, and the energy that it kept differed by a mean 0.4% of the impact's. Where either cell lost an atom off its top, both lost as many in about 70%. The counts of broken bonds differed by 28% of their mean. This sort of impact hasn't been checked against measurements.", "doubts": ["Some of these results are doubtful; see the notes after them."], "depths": "Depths count down from the host's top, which is the highest atom of its own elements in the slab at rest, outside any loose molecule, and are negative above that. Bonds are judged by distance.", "first_atoms_near_the_line_of_flight_in_r²SCAN": [{"atom": "W", "depth_Å": 0.0, "off_the_line_by_Å": 0.1, "bonded_to": "10 W", "its_shortest_bond_Å": 2.67, "Bader_charge_e": -0.06}, {"atom": "W", "depth_Å": 2.15, "off_the_line_by_Å": 1.48, "bonded_to": "14 W", "its_shortest_bond_Å": 2.67, "Bader_charge_e": 0.05}, {"atom": "W", "depth_Å": 2.15, "off_the_line_by_Å": 1.68, "bonded_to": "14 W", "its_shortest_bond_Å": 2.67, "Bader_charge_e": 0.05}, {"atom": "W", "depth_Å": 4.4, "off_the_line_by_Å": 0.1, "bonded_to": "14 W", "its_shortest_bond_Å": 2.74, "Bader_charge_e": 0.01}], "outcome_in_r²SCAN": "The O is reflected, and keeps 19.24 eV (77.0% of its energy). Nothing else leaves within 141 fs. No bond is left broken or new.", "the_trajectory_in_r²SCAN": {"fs": 141, "steps": 72, "the_projectile's_greatest_depth_Å": -1.13, "its_closest_approaches_Å": {"W": 1.13}, "what_came_clear": [{"what": "O", "through": "the top", "clear_after_fs": 26, "kinetic_energy_far_away_eV": 19.24, "degrees_from_the_normal": 13, "turned_by_degrees": 167, "cost_of_the_rest_of_its_way_when_taken_out_eV": -0.4}], "greatest_kinetic_energy_of_one_of_the_slab's_atoms_eV": {"W": {"in_the_trajectory": 6.55, "from_a_head-on_collision_of_two_free_atoms": 7.36}}, "where_the_energy_is_at_the_end_eV": {"the_motion_of_all_that_left": 19.24, "the_motion_of_all_that_stayed": 2.57, "potential_energy": 3.32, "taken_up_by_friction": 0.05, "lost_by_the_total's_error": -0.19}, "some_steps": {"columns": ["fs", "the projectile's depth, Å", "its kinetic energy, eV", "its nearest atom, Å", "the slab's kinetic energy, eV", "the potential energy, eV"], "rows": [[0.5, -3.21, 24.59, "W 3.21", 0.0, 0.41], [4.1, -2.58, 26.51, "W 2.58", 0.0, -1.49], [7.6, -1.95, 29.63, "W 1.94", 0.03, -4.69], [11.0, -1.32, 20.17, "W 1.31", 0.01, 4.7], [12.8, -1.13, 0.66, "W 1.13", 1.2, 23.57], [17.1, -1.6, 23.14, "W 1.71", 6.61, -4.63], [20.9, -2.21, 21.2, "W 2.43", 5.99, -2.0], [25.0, -2.82, 19.2, "W 3.16", 5.45, 0.54], [68.6, null, null, null, 2.4, 3.52], [110.6, null, null, null, 1.78, 4.14]]}}, "the_hardest_collision": {"about": "The step with the greatest force on the projectile, before anything had left. Its potential energy counts from the slab at rest and the projectile far away, and is a single point in each method on r²SCAN's structures. ", "fs": 12.8, "depth_Å": -1.13, "nearest_atom": "W", "distance_Å": 1.13, "r²SCAN_force_eV_per_Å": 157.6, "the_projectile's_kinetic_energy_eV": 0.66, "potential_energy_eV": {"r²SCAN": 23.57, "r²SCAN+rVV10": 23.48, "PBEsol": 22.89, "RPBE": 24.51}, "the_methods'_spread": "1.62 eV, which is 6% of the impact's energy"}, "starting_structure": {"about": "36 atoms at and beneath the first contact, relaxed in r²SCAN. All places are in Cartesian Å, with x and y from the aim, and z from the host's top. The line of flight crosses x = y = 0 at z = 0.00.", "cell": [[8.579, -10.784, 0.0], [13.821, 4.044, 0.0], [0.0, 0.0, 22.9]], "atoms": ["W -0.09 -0.03 0.00", "W 2.29 -1.38 0.00", "W 0.38 2.66 0.00", "W -0.57 -2.73 0.00", "W -2.48 1.31 0.00", "W 2.77 1.31 0.00", "W -2.95 -1.38 0.00", "W 1.81 -4.08 0.00", "W -2.00 4.01 0.00", "W 5.15 -0.03 0.00", "W 3.24 4.01 0.00", "W -3.43 -4.08 0.00", "W -5.34 -0.03 0.00", "W 4.67 -2.73 0.00", "W 0.86 5.36 0.00", "W 1.34 0.64 -2.15", "W -1.52 -0.71 -2.15", "W 0.86 -2.06 -2.15", "W -1.05 1.99 -2.15", "W 3.72 -0.71 -2.15", "W 1.81 3.34 -2.15", "W -2.00 -3.40 -2.15", "W -3.91 0.64 -2.15", "W 4.20 1.99 -2.15", "W 3.24 -3.40 -2.15", "W -0.57 4.68 -2.15", "W 0.38 -4.75 -2.15", "W -3.43 3.34 -2.15", "W -4.38 -2.06 -2.15", "W -0.09 -0.03 -4.40", "W 2.29 -1.38 -4.40", "W 0.38 2.66 -4.40", "W -0.57 -2.73 -4.40", "W -2.48 1.31 -4.40", "W 2.77 1.31 -4.40", "W -2.95 -1.38 -4.40"]}, "notes_on_the_results": {"doubts": ["At its start the potential energy was already 0.57 eV (2% of the impact's energy) above that of the slab and the projectile apart, as it lacked its spin."]}, "run_times": ["r²SCAN relaxation in VASP, 2 runs (130 atoms): 6,508 to 8,967 s each on 32 vCPUs (AMD EPYC).", "single points of a free atom or molecule in VASP, in several spin states (r²SCAN) (1 atoms): 85 s on 16 vCPUs (AMD EPYC).", "a leg of a r²SCAN trajectory in VASP, 4 runs (131 atoms): 1,630 to 17,561 s each on 32 vCPUs (AMD EPYC).", "single points in VASP (r²SCAN, r²SCAN+rVV10, PBEsol, RPBE), 2 runs (130 to 131 atoms): 890 to 1,585 s each on 32 vCPUs (AMD EPYC, Intel Xeon).", "single points of a free atom or molecule in VASP, in several spin states (r²SCAN, r²SCAN+rVV10, PBEsol, RPBE) (1 atoms): 234 s on 16 vCPUs (AMD EPYC).", "r²SCAN single point in VASP, with Bader's charges by critic2 (130 atoms): 938 s on 32 vCPUs (AMD EPYC)."]}